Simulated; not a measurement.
{"material": "Pnma Ca₂SiO₄(010) on P4/ncc Sr₃SiO₅(110)", "family": "junctions of semiconductors and insulators", "design": {"substrate": "Sr3SiO5", "film": "Ca2SiO4", "fit": 1}, "method": "One abrupt interface between two stoichiometric slabs in vacuum, at 0 K, with the film strained to the substrate. Indices are on the axes of each space group's standard setting. Each crystal was relaxed beforehand in r²SCAN+rVV10 in VASP. The learned potential PET-MAD ranked its faces and endings, and with D3 chose the arrangement, and but for magnetic metals and some other magnets set the film's thinning and inner displacements and each slab's far face, which DFT holds as they are. r²SCAN+rVV10 in our DFT code (PAW, 480 eV, dipole correction) relaxed up to 6 Å on each side of the interface, and the same atoms of each slab alone, for up to three pairs of endings. The values are those of the pair with the highest work of separation less the cost of its two cuts, which is the potential's less what the bare slabs gain in DFT. Band edges are those of the unstrained bulk crystals in HSE06, plus any spin–orbit shift from r²SCAN in VASP, lined up by the atoms' potentials in each slab's middle, and followed to the interface along any field there.", "check_against_measurements": {"summary": "The valence offsets were compared with published measurements on 103 pairs, whatever face was measured, and the conduction offsets on 40, many of them derived from measured gaps. They were 0.91 and 0.93 eV off (root mean square). Half of the valence offsets were within 0.38 eV, but 19 missed by over 1 eV, and the worst by 3.9 eV. Sorted afterwards, those with a face that is said to be made neutral by a partly filled plane, or with a warning of a field, did no better than predicting no change, and those with a gap of over 6 eV were about 1.2 eV off. The work and the dipole are unchecked. About a fifth of the library was added after this comparison: most of its magnets, ordered alloys and semimetals, every crystal of over 24 atoms, and those with Pr, Nd or a noble gas.", "properties": {"valence offset": {"bar": "missed, with a mean error in a change of 0.92 eV, against a bar of 0.35 and 1.76 for predicting no change", "least_change_taken_as_resolved": "0.95 eV"}, "conduction offset": {"bar": "missed, with a mean error in a change of 0.70 eV, against a bar of 0.35 and 1.42 for predicting no change", "least_change_taken_as_resolved": "0.95 eV"}}}, "warnings": ["Only those faces of Sr₃SiO₅ that have small cells were tried, so it may have one of lower energy.", "Only those faces of Ca₂SiO₄ that have small cells were tried, so it may have one of lower energy.", "Nothing tests how far the two crystals would react in time, or whether this interface could be grown. Other faces, endings or oxygen contents can give very different values."], "caution": "Some of these results are doubtful; see the notes after them.", "substrate": {"formula": "Sr3SiO5", "space_group": "P4/ncc", "lattice_lengths_A": [6.902, 6.902, 10.787], "face": "(110)", "cells_in_the_ending": 1, "outer_planes_before_relaxing": "Sr₂O₂, Sr₂ at 0.6 Å, O₄ at 1.2 Å, Sr₄Si₄O₄ at 2.4 Å (the cut goes through a plane of Sr₄O₄, and leaves it partly filled, with Sr₂O₂)", "on_the_relaxed_bare_face": "each element's outermost atom lies at a depth of 0.0 Å for O, 0.2 Å for Sr and 2.3 Å for Si", "hse06_gap_eV": 5.61, "r2scan_rvv10_gap_without_spin_orbit_coupling_eV": 4.64, "spin_orbit_coupling_included": true, "bare_ionisation_energy_eV": 4.77, "bare_electron_affinity_eV": -0.84}, "film": {"formula": "Ca2SiO4", "space_group": "Pnma", "lattice_lengths_A": [11.174, 6.745, 5.072], "face": "(010)", "cells_in_the_ending": 1, "outer_planes_before_relaxing": "Ca, O₂ at 0.4 Å, Ca₂Si₂O₄ at 1.7 Å (the cut goes through a plane of Ca₂, and leaves it partly filled, with Ca)", "on_the_relaxed_bare_face": "each element's outermost atom lies at a depth of 0.0 Å for Ca, 0.0 Å for O and 1.4 Å for Si", "note": "The lattice lengths are the unstrained crystal's, and the bare levels the strained film's.", "hse06_gap_eV": 5.93, "r2scan_rvv10_gap_without_spin_orbit_coupling_eV": 4.7, "spin_orbit_coupling_included": false, "bare_ionisation_energy_eV": 6.32, "bare_electron_affinity_eV": 0.39}, "fit": "2 cells of Ca₂SiO₄(010) on 1 of Sr₃SiO₅(110), with [001] along [1-10], in 105.3 Å² and 312 atoms; the film is strained by −3.5% and −3.8% in the plane and +3.5% along its normal", "values": {"valence_offset_eV": -1.17, "conduction_offset_eV": -0.85, "work_of_separation_J_per_m2": 1.58, "shortest_distance_across_A": 2.21, "interface_dipole_eV": 0.38, "alignment": "staggered (type II), with the lower conduction edge in Ca₂SiO₄ and the higher valence edge in Sr₃SiO₅"}, "standard_errors": {"work_of_separation_J_per_m2": 0.01, "valence_offset_eV": 0.15, "conduction_offset_eV": 0.15, "interface_dipole_eV": 0.27, "shortest_distance_across_A": 0.03}, "definitions": {"valence_offset_eV": "The film's valence edge less the substrate's.", "conduction_offset_eV": "The film's conduction edge less the substrate's.", "work_of_separation_J_per_m2": "The energy to part the interface into two relaxed slabs, with the film still strained.", "shortest_distance_across_A": "The shortest distance between an atom of the substrate and one of the film.", "interface_dipole_eV": "How far joining raises the film's levels against the substrate's, from where a common vacuum level puts them.", "standard_errors": "Rough allowances for tied endings, a field in a slab, charge in r²SCAN's bands or a semimetal's gap on the k-mesh. They aren't statistical, and leave out the method's own error."}, "search": ["the learned potential PET-MAD, with D3's dispersion, relaxed 48 placings of 2 pairs of endings, and has a work of separation of 1.65 J/m² for this one", "Sr₃SiO₅ ends, before relaxing and in one cell of its face, in Sr₂O₂, Sr₂ at 0.6 Å, O₄ at 1.2 Å, Sr₄Si₄O₄ at 2.4 Å (the cut goes through a plane of Sr₄O₄, and leaves it partly filled, with Sr₂O₂)", "Ca₂SiO₄ ends, before relaxing and in one cell of its face, in Ca, O₂ at 0.4 Å, Ca₂Si₂O₄ at 1.7 Å (the cut goes through a plane of Ca₂, and leaves it partly filled, with Ca)"], "other_endings": ["in the same DFT with Sr₃SiO₅ ending in Sr, Sr₂O₂ at 0.6 Å, Sr at 1.3 Å, O₄ at 1.8 Å (the cut goes through a plane of Sr₂, and leaves it partly filled, with Sr), which ranks 0.00 J/m² behind: valence offset −1.46 eV, conduction offset −1.14 eV, dipole +0.91 eV and work of separation 1.59 J/m², with a bare ionisation energy of 3.95 eV for Sr₃SiO₅ and Ca–O nearest across (its joined cell's furthest atom, of Sr, moved 2.79 Å; less sure, for states deep in a bare slab's gap and a rearranged joined cell)", "another pair of endings ties with the first, in this ranking or in the potential's alone, so its values could have come first"], "bonding": "shortest distance across 2.21 Å (Ca–O, the film's atom first); contacts within 1.17 times their covalent radii and 0.7 Å of both atoms' shortest: Ca–O 5.7 per nm² at 2.21–2.41 Å, O–Sr 7.6 per nm² at 2.46–2.70 Å, Si–Sr 1.9 per nm² at 3.13–3.16 Å", "structure": {"cell_A": [[9.762, 0.0, 0.0], [0.0, 10.787, 0.0], [0.0, 0.0, 56.0]], "symbols": "Sr Sr O O Sr Sr O O O O O O O O Sr Sr Sr Sr Si Si Si Si O O O O O O O O Sr Sr Sr Sr Sr Sr O O O O Sr Sr O O O O O O O O Sr Sr Sr Sr Si Si Si Si O O O O O O O O Sr Sr Sr Sr Sr Sr O O O O Sr Sr O O O O O O O O Sr Sr Sr Sr Si Si Si Si O O O O O O O O Sr Sr Sr Sr Sr Sr O O O O Sr Sr O O O O O O O O Sr Sr Sr Sr Si Si Si Si O O O O O O O O Sr Sr Sr Sr O O Ca O O Ca Ca Si Si O O O O O O Ca Ca O O Ca Ca Si Si O O O O O O Ca Ca O O Ca Ca Si Si O O O O O O Ca Ca O O Ca Ca Si Si O O O O O O Ca Ca O O Ca Ca Si Si O O O O O O Ca Ca O O Ca Ca Si Si O O O O O O Ca Ca O O Ca Ca Si Si O O O O O O Ca Ca O O Ca Ca Si Si O O O O O O Ca Ca O O Ca Ca Si Si O O O O O O Ca Ca O O Ca Ca Si Si O O O O O O Ca Ca O O Ca Ca Si Si O O O O O O Ca Ca O O Ca Ca Si Si O O O O O O Ca", "substrate_atoms": 144, "positions_from_the_learned_potential_A": [[7.37, 10.73, 7.78], [7.28, 5.26, 7.79], [6.82, 2.92, 7.61], [7.82, 8.4, 7.6], [4.75, 2.41, 8.11], [0.11, 7.84, 8.11], [9.66, 4.8, 8.43], [5.17, 6.29, 8.62], [4.97, 10.26, 8.41], [9.49, 0.91, 8.63], [3.81, 4.11, 9.64], [8.55, 6.54, 10.0], [6.09, 1.14, 10.05], [1.08, 9.51, 9.66], [1.77, 2.73, 9.99], [3.11, 8.11, 9.99], [7.97, 2.67, 9.85], [6.67, 8.08, 9.82], [4.85, 0.07, 9.91], [9.75, 10.72, 9.89], [0.02, 5.46, 9.9], [4.9, 5.32, 9.88], [1.35, 6.38, 10.13], [6.3, 4.52, 10.23], [8.35, 9.92, 10.24], [3.52, 1.0, 10.15], [4.49, 6.31, 11.13], [9.68, 4.29, 11.04], [0.39, 0.93, 11.14], [4.95, 9.66, 11.01], [9.72, 8.13, 11.7], [4.92, 2.74, 11.7], [2.45, 0.07, 12.36], [7.27, 10.76, 12.33], [7.37, 5.36, 12.33], [2.43, 5.47, 12.35], [2.43, 2.98, 12.33], [7.24, 7.84, 12.37], [7.4, 2.45, 12.38], [2.45, 8.37, 12.33], [0.0, 2.7, 12.97], [4.88, 8.09, 12.97], [5.13, 4.4, 13.5], [0.25, 6.39, 13.5], [9.51, 9.79, 13.5], [4.63, 0.99, 13.5], [8.49, 4.4, 14.53], [3.61, 6.39, 14.53], [1.27, 0.99, 14.53], [6.15, 9.79, 14.53], [6.69, 2.7, 14.78], [7.95, 8.09, 14.78], [3.07, 2.7, 14.78], [1.81, 8.09, 14.78], [0.0, 0.0, 14.78], [4.88, 0.0, 14.78], [4.88, 5.39, 14.78], [0.0, 5.39, 14.78], [6.15, 6.39, 15.02], [1.27, 4.4, 15.02], [3.61, 9.79, 15.02], [8.49, 0.99, 15.02], [9.51, 6.39, 16.05], [4.63, 4.4, 16.05], [5.13, 0.99, 16.05], [0.25, 9.79, 16.05], [4.88, 8.09, 16.59], [0.0, 2.7, 16.59], [7.32, 0.08, 17.22], [2.44, 10.71, 17.22], [2.44, 5.32, 17.22], [7.32, 5.47, 17.22], [7.32, 2.98, 17.22], [2.44, 7.81, 17.22], [2.44, 2.42, 17.22], [7.32, 8.37, 17.22], [4.88, 2.7, 17.85], [0.0, 8.09, 17.85], [0.25, 4.4, 18.38], [5.13, 6.39, 18.38], [4.63, 9.79, 18.38], [9.51, 0.99, 18.38], [3.61, 4.4, 19.41], [8.49, 6.39, 19.41], [6.15, 0.99, 19.41], [1.27, 9.79, 19.41], [1.81, 2.7, 19.66], [3.07, 8.09, 19.66], [7.95, 2.7, 19.66], [6.69, 8.09, 19.66], [4.88, 0.0, 19.66], [0.0, 0.0, 19.66], [0.0, 5.39, 19.66], [4.88, 5.39, 19.66], [1.27, 6.39, 19.91], [6.15, 4.4, 19.91], [8.49, 9.79, 19.91], [3.61, 0.99, 19.91], [4.63, 6.39, 20.93], [9.51, 4.4, 20.93], [0.25, 0.99, 20.93], [5.13, 9.79, 20.93], [0.01, 8.1, 21.5], [4.88, 2.71, 21.49], [2.45, 0.07, 22.07], [7.33, 10.72, 22.04], [7.33, 5.33, 22.03], [2.44, 5.46, 22.06], [2.44, 3.0, 22.1], [7.34, 7.8, 22.11], [7.3, 2.4, 22.11], [2.44, 8.4, 22.1], [0.01, 2.71, 22.81], [4.86, 8.1, 22.81], [5.25, 4.51, 23.24], [0.33, 6.32, 23.22], [9.41, 9.86, 23.31], [4.55, 0.93, 23.22], [8.36, 4.53, 24.17], [3.41, 6.17, 24.32], [1.46, 0.8, 24.32], [6.29, 9.93, 24.17], [6.76, 2.71, 24.45], [7.86, 8.09, 24.44], [3.07, 2.7, 24.48], [1.81, 8.08, 24.49], [0.03, 0.04, 24.59], [4.96, 10.79, 24.52], [4.86, 5.42, 24.56], [9.68, 5.4, 24.53], [5.87, 6.67, 24.87], [1.06, 4.28, 24.93], [3.82, 9.65, 24.9], [8.76, 1.28, 24.86], [9.49, 6.55, 25.68], [4.67, 4.29, 25.73], [5.11, 1.12, 25.69], [0.24, 9.77, 25.82], [4.63, 8.01, 26.84], [0.26, 2.63, 26.79], [2.47, 10.68, 26.8], [2.48, 5.26, 26.84], [2.3, 7.84, 26.97], [2.58, 2.46, 26.96], [8.31, 6.19, 48.4], [3.22, 3.9, 47.9], [2.19, 8.22, 48.36], [8.46, 9.8, 47.04], [1.16, 4.2, 46.58], [1.45, 7.75, 47.01], [3.44, 2.52, 46.97], [2.77, 1.06, 47.29], [2.03, 6.24, 46.75], [9.59, 7.64, 47.09], [0.13, 2.3, 46.8], [2.02, 8.64, 45.75], [2.69, 2.96, 45.53], [1.31, 1.1, 45.42], [8.48, 6.86, 45.16], [0.11, 4.98, 44.77], [9.41, 10.21, 44.84], [3.52, 3.6, 43.5], [1.29, 9.09, 43.44], [0.8, 5.68, 43.47], [8.88, 0.24, 43.52], [9.61, 1.71, 43.56], [0.16, 7.19, 43.45], [2.41, 5.77, 43.51], [2.39, 0.34, 43.48], [9.48, 10.3, 42.17], [0.21, 4.91, 42.17], [8.5, 6.71, 41.75], [1.18, 1.31, 41.75], [2.65, 3.11, 41.33], [2.16, 8.51, 41.33], [8.62, 9.76, 40.0], [1.07, 4.36, 40.0], [1.54, 7.78, 40.0], [3.26, 2.38, 40.0], [2.59, 0.88, 40.0], [2.21, 6.27, 40.0], [9.69, 7.68, 40.0], [9.75, 2.28, 40.01], [2.16, 8.51, 38.67], [2.65, 3.11, 38.67], [1.18, 1.31, 38.26], [8.5, 6.71, 38.26], [0.21, 4.91, 37.84], [9.48, 10.3, 37.85], [3.51, 3.66, 36.51], [1.29, 9.05, 36.51], [0.82, 5.64, 36.51], [8.86, 0.24, 36.52], [9.53, 1.75, 36.51], [0.15, 7.14, 36.51], [2.43, 5.74, 36.51], [2.37, 0.34, 36.52], [9.48, 10.3, 35.19], [0.21, 4.91, 35.19], [8.5, 6.71, 34.77], [1.18, 1.31, 34.77], [2.65, 3.11, 34.35], [2.16, 8.51, 34.35], [8.64, 9.79, 33.05], [1.07, 4.38, 33.06], [1.58, 7.74, 33.03], [3.23, 2.35, 33.05], [2.55, 0.87, 32.96], [2.28, 6.27, 32.95], [9.73, 7.66, 32.97], [9.73, 2.28, 32.97], [2.2, 8.56, 31.77], [2.59, 3.15, 31.77], [1.22, 1.43, 31.04], [8.5, 6.64, 31.21], [0.23, 4.84, 30.9], [9.44, 10.58, 30.97], [3.64, 3.73, 29.96], [1.06, 9.06, 29.99], [0.87, 5.51, 29.54], [8.74, 0.21, 29.51], [9.47, 1.61, 29.06], [0.28, 7.03, 29.48], [2.49, 5.59, 29.51], [2.34, 0.03, 29.48], [8.97, 9.65, 28.62], [0.39, 4.57, 28.29], [0.08, 7.95, 27.34], [3.43, 6.19, 48.4], [8.1, 3.9, 47.9], [7.08, 8.22, 48.36], [3.58, 9.8, 47.04], [6.05, 4.2, 46.58], [6.33, 7.75, 47.01], [8.32, 2.52, 46.97], [7.65, 1.06, 47.29], [6.91, 6.24, 46.75], [4.71, 7.64, 47.09], [5.01, 2.3, 46.8], [6.9, 8.64, 45.75], [7.57, 2.96, 45.53], [6.19, 1.1, 45.42], [3.6, 6.86, 45.16], [4.99, 4.98, 44.77], [4.53, 10.21, 44.84], [8.41, 3.6, 43.5], [6.17, 9.09, 43.44], [5.68, 5.68, 43.47], [4.0, 0.24, 43.52], [4.73, 1.71, 43.56], [5.04, 7.19, 43.45], [7.29, 5.77, 43.51], [7.27, 0.34, 43.48], [4.6, 10.3, 42.17], [5.09, 4.91, 42.17], [3.62, 6.71, 41.75], [6.06, 1.31, 41.75], [7.53, 3.11, 41.33], [7.04, 8.51, 41.33], [3.74, 9.76, 40.0], [5.95, 4.36, 40.0], [6.42, 7.78, 40.0], [8.14, 2.38, 40.0], [7.47, 0.88, 40.0], [7.09, 6.27, 40.0], [4.81, 7.68, 40.0], [4.87, 2.28, 40.01], [7.04, 8.51, 38.67], [7.53, 3.11, 38.67], [6.06, 1.31, 38.26], [3.62, 6.71, 38.26], [5.09, 4.91, 37.84], [4.6, 10.3, 37.85], [8.39, 3.66, 36.51], [6.17, 9.05, 36.51], [5.7, 5.64, 36.51], [3.98, 0.24, 36.52], [4.65, 1.75, 36.51], [5.03, 7.14, 36.51], [7.31, 5.74, 36.51], [7.25, 0.34, 36.52], [4.6, 10.3, 35.19], [5.09, 4.91, 35.19], [3.62, 6.71, 34.77], [6.06, 1.31, 34.77], [7.53, 3.11, 34.35], [7.04, 8.51, 34.35], [3.75, 9.77, 33.06], [5.93, 4.4, 33.04], [6.45, 7.76, 33.02], [8.12, 2.36, 33.03], [7.43, 0.87, 33.03], [7.13, 6.27, 33.03], [4.84, 7.69, 32.98], [4.84, 2.29, 33.01], [7.1, 8.49, 31.71], [7.47, 3.11, 31.73], [5.99, 1.33, 31.25], [3.69, 6.92, 31.04], [5.11, 5.16, 30.95], [4.64, 10.21, 30.89], [8.43, 3.6, 29.76], [6.33, 9.14, 29.68], [5.81, 5.58, 29.49], [3.96, 0.07, 29.54], [4.42, 1.65, 29.53], [5.27, 7.11, 29.14], [7.4, 5.57, 29.59], [7.16, 0.48, 29.63], [4.54, 10.02, 28.26], [5.25, 4.43, 28.48], [4.76, 2.53, 27.36]], "relaxed_positions_A": [[7.37, 10.73, 7.78], [7.28, 5.26, 7.79], [6.82, 2.92, 7.61], [7.82, 8.4, 7.6], [4.75, 2.41, 8.11], [0.11, 7.84, 8.11], [9.66, 4.8, 8.43], [5.17, 6.29, 8.62], [4.97, 10.26, 8.41], [9.49, 0.91, 8.63], [3.81, 4.11, 9.64], [8.55, 6.54, 10.0], [6.09, 1.14, 10.05], [1.08, 9.51, 9.66], [1.77, 2.73, 9.99], [3.11, 8.11, 9.99], [7.97, 2.67, 9.85], [6.67, 8.08, 9.82], [4.85, 0.07, 9.91], [9.75, 10.72, 9.89], [0.02, 5.46, 9.9], [4.9, 5.32, 9.88], [1.35, 6.38, 10.13], [6.3, 4.52, 10.23], [8.35, 9.92, 10.24], [3.52, 1.0, 10.15], [4.49, 6.31, 11.13], [9.68, 4.29, 11.04], [0.39, 0.93, 11.14], [4.95, 9.66, 11.01], [9.72, 8.13, 11.7], [4.92, 2.74, 11.7], [2.45, 0.07, 12.36], [7.27, 10.76, 12.33], [7.37, 5.36, 12.33], [2.43, 5.47, 12.35], [2.43, 2.98, 12.33], [7.24, 7.84, 12.37], [7.4, 2.45, 12.38], [2.45, 8.37, 12.33], [0.0, 2.7, 12.97], [4.88, 8.09, 12.97], [5.13, 4.4, 13.5], [0.25, 6.39, 13.5], [9.51, 9.79, 13.5], [4.63, 0.99, 13.5], [8.49, 4.4, 14.53], [3.61, 6.39, 14.53], [1.27, 0.99, 14.53], [6.15, 9.79, 14.53], [6.69, 2.7, 14.78], [7.95, 8.09, 14.78], [3.07, 2.7, 14.78], [1.81, 8.09, 14.78], [0.0, 0.0, 14.78], [4.88, 0.0, 14.78], [4.88, 5.39, 14.78], [0.0, 5.39, 14.78], [6.15, 6.39, 15.02], [1.27, 4.4, 15.02], [3.61, 9.79, 15.02], [8.49, 0.99, 15.02], [9.51, 6.39, 16.05], [4.63, 4.4, 16.05], [5.13, 0.99, 16.05], [0.25, 9.79, 16.05], [4.88, 8.09, 16.59], [0.0, 2.7, 16.59], [7.32, 0.08, 17.22], [2.44, 10.71, 17.22], [2.44, 5.32, 17.22], [7.32, 5.47, 17.22], [7.32, 2.98, 17.22], [2.44, 7.81, 17.22], [2.44, 2.42, 17.22], [7.32, 8.37, 17.22], [4.88, 2.7, 17.85], [0.0, 8.09, 17.85], [0.25, 4.4, 18.38], [5.13, 6.39, 18.38], [4.63, 9.79, 18.38], [9.51, 0.99, 18.38], [3.61, 4.4, 19.41], [8.49, 6.39, 19.41], [6.15, 0.99, 19.41], [1.27, 9.79, 19.41], [1.81, 2.7, 19.66], [3.07, 8.09, 19.66], [7.95, 2.7, 19.66], [6.69, 8.09, 19.66], [4.88, 0.0, 19.66], [0.0, 0.0, 19.66], [0.0, 5.39, 19.66], [4.88, 5.39, 19.66], [1.27, 6.39, 19.91], [6.15, 4.4, 19.91], [8.49, 9.79, 19.91], [3.61, 0.99, 19.91], [4.63, 6.39, 20.93], [9.51, 4.4, 20.93], [0.25, 0.99, 20.93], [5.13, 9.79, 20.93], [0.02, 8.1, 21.49], [4.87, 2.71, 21.48], [2.45, 0.08, 22.06], [7.33, 10.72, 22.03], [7.33, 5.33, 22.02], [2.44, 5.47, 22.06], [2.44, 3.0, 22.1], [7.34, 7.8, 22.1], [7.3, 2.41, 22.1], [2.44, 8.39, 22.11], [0.01, 2.71, 22.8], [4.86, 8.1, 22.8], [5.23, 4.51, 23.25], [0.33, 6.31, 23.22], [9.43, 9.86, 23.32], [4.55, 0.93, 23.22], [8.35, 4.53, 24.17], [3.41, 6.18, 24.34], [1.47, 0.81, 24.33], [6.3, 9.93, 24.17], [6.75, 2.7, 24.43], [7.86, 8.08, 24.42], [3.08, 2.71, 24.48], [1.8, 8.09, 24.49], [0.03, 0.05, 24.6], [4.96, 10.78, 24.52], [4.86, 5.42, 24.57], [9.68, 5.4, 24.53], [5.88, 6.68, 24.85], [1.06, 4.27, 24.93], [3.83, 9.64, 24.9], [8.75, 1.29, 24.84], [9.52, 6.54, 25.69], [4.68, 4.31, 25.75], [5.09, 1.12, 25.7], [0.25, 9.8, 25.84], [4.62, 8.0, 26.84], [0.27, 2.62, 26.79], [2.5, 10.69, 26.79], [2.46, 5.26, 26.83], [2.29, 7.87, 26.98], [2.59, 2.49, 26.97], [8.31, 6.2, 48.41], [3.22, 3.9, 47.9], [2.19, 8.22, 48.37], [8.46, 9.81, 47.05], [1.16, 4.2, 46.58], [1.44, 7.76, 47.02], [3.44, 2.52, 46.98], [2.77, 1.06, 47.3], [2.03, 6.24, 46.76], [9.59, 7.64, 47.1], [0.13, 2.3, 46.81], [2.01, 8.65, 45.76], [2.69, 2.96, 45.54], [1.3, 1.1, 45.43], [8.47, 6.86, 45.17], [0.11, 4.99, 44.78], [9.41, 10.21, 44.85], [3.52, 3.61, 43.51], [1.29, 9.09, 43.45], [0.8, 5.68, 43.48], [8.88, 0.25, 43.53], [9.6, 1.71, 43.57], [0.15, 7.19, 43.46], [2.41, 5.77, 43.52], [2.39, 0.34, 43.49], [9.48, 10.3, 42.18], [0.2, 4.91, 42.17], [8.5, 6.71, 41.76], [1.18, 1.32, 41.76], [2.64, 3.12, 41.34], [2.16, 8.51, 41.34], [8.62, 9.76, 40.01], [1.07, 4.37, 40.01], [1.54, 7.78, 40.01], [3.26, 2.38, 40.01], [2.59, 0.88, 40.01], [2.21, 6.28, 40.01], [9.69, 7.68, 40.01], [9.75, 2.28, 40.02], [2.15, 8.51, 38.68], [2.65, 3.12, 38.68], [1.18, 1.32, 38.27], [8.5, 6.71, 38.27], [0.2, 4.91, 37.85], [9.48, 10.31, 37.86], [3.51, 3.66, 36.52], [1.29, 9.05, 36.52], [0.82, 5.64, 36.52], [8.86, 0.25, 36.53], [9.53, 1.75, 36.52], [0.15, 7.14, 36.52], [2.43, 5.74, 36.52], [2.37, 0.34, 36.53], [9.48, 10.3, 35.2], [0.2, 4.91, 35.2], [8.5, 6.71, 34.78], [1.18, 1.32, 34.78], [2.64, 3.12, 34.36], [2.16, 8.51, 34.36], [8.63, 9.79, 33.06], [1.06, 4.38, 33.06], [1.57, 7.74, 33.05], [3.23, 2.35, 33.06], [2.55, 0.87, 32.98], [2.28, 6.27, 32.97], [9.72, 7.66, 32.99], [9.74, 2.27, 32.98], [2.2, 8.56, 31.78], [2.59, 3.14, 31.78], [1.21, 1.43, 31.06], [8.5, 6.66, 31.21], [0.21, 4.84, 30.91], [9.44, 10.58, 30.98], [3.62, 3.73, 29.95], [1.07, 9.06, 29.99], [0.86, 5.5, 29.55], [8.73, 0.21, 29.53], [9.48, 1.6, 29.07], [0.27, 7.03, 29.48], [2.48, 5.59, 29.52], [2.34, 0.02, 29.49], [8.94, 9.63, 28.66], [0.38, 4.56, 28.3], [0.07, 7.96, 27.34], [3.43, 6.2, 48.41], [8.1, 3.9, 47.9], [7.07, 8.22, 48.37], [3.58, 9.81, 47.05], [6.04, 4.2, 46.58], [6.33, 7.76, 47.02], [8.32, 2.52, 46.98], [7.65, 1.06, 47.3], [6.91, 6.24, 46.76], [4.7, 7.64, 47.1], [5.01, 2.3, 46.81], [6.89, 8.65, 45.76], [7.57, 2.96, 45.54], [6.18, 1.1, 45.43], [3.59, 6.86, 45.17], [4.99, 4.99, 44.78], [4.53, 10.21, 44.85], [8.4, 3.61, 43.51], [6.17, 9.09, 43.45], [5.68, 5.68, 43.48], [4.0, 0.25, 43.53], [4.72, 1.71, 43.57], [5.04, 7.19, 43.46], [7.29, 5.77, 43.52], [7.27, 0.34, 43.49], [4.59, 10.3, 42.18], [5.08, 4.91, 42.17], [3.62, 6.71, 41.76], [6.06, 1.32, 41.76], [7.52, 3.12, 41.34], [7.04, 8.51, 41.34], [3.74, 9.76, 40.01], [5.95, 4.37, 40.01], [6.42, 7.78, 40.01], [8.14, 2.38, 40.01], [7.47, 0.88, 40.01], [7.09, 6.28, 40.01], [4.81, 7.68, 40.01], [4.87, 2.28, 40.02], [7.04, 8.51, 38.68], [7.53, 3.12, 38.68], [6.06, 1.32, 38.27], [3.62, 6.71, 38.27], [5.08, 4.91, 37.85], [4.59, 10.31, 37.86], [8.39, 3.66, 36.52], [6.17, 9.05, 36.52], [5.7, 5.64, 36.52], [3.98, 0.25, 36.53], [4.65, 1.75, 36.52], [5.03, 7.14, 36.52], [7.31, 5.74, 36.52], [7.25, 0.34, 36.53], [4.59, 10.3, 35.2], [5.08, 4.91, 35.2], [3.62, 6.71, 34.78], [6.06, 1.32, 34.78], [7.52, 3.12, 34.36], [7.04, 8.51, 34.36], [3.75, 9.77, 33.07], [5.93, 4.4, 33.05], [6.44, 7.76, 33.03], [8.12, 2.36, 33.04], [7.42, 0.87, 33.04], [7.13, 6.27, 33.04], [4.83, 7.68, 33.0], [4.84, 2.29, 33.03], [7.09, 8.5, 31.72], [7.48, 3.11, 31.73], [5.98, 1.34, 31.26], [3.69, 6.93, 31.05], [5.09, 5.16, 30.97], [4.64, 10.21, 30.91], [8.41, 3.6, 29.75], [6.34, 9.14, 29.67], [5.8, 5.58, 29.51], [3.96, 0.07, 29.55], [4.42, 1.65, 29.53], [5.27, 7.1, 29.16], [7.4, 5.58, 29.62], [7.16, 0.5, 29.64], [4.55, 10.02, 28.27], [5.27, 4.42, 28.52], [4.79, 2.54, 27.37]], "largest_force_eV_per_A": 0.023}, "notes_on_the_results": {"warnings": ["Sr₃SiO₅'s bare levels, and so the dipole, are those of its partly filled plane, and may be far from a real surface's. So may the line-up, where the crystals hardly bond.", "Ca₂SiO₄'s bare levels, and so the dipole, are those of its partly filled plane, and may be far from a real surface's. So may the line-up, where the crystals hardly bond.", "The joined cell has rearranged, moving an atom of Ca in Ca₂SiO₄ by 4.3 Å, and another search could end elsewhere."]}, "run_times": ["structure search with the learned potential PET-MAD and D3 (312 atoms): 1,467 s on 16 vCPUs (AMD EPYC).", "r²SCAN+rVV10 potentials and edges of a bulk crystal in our DFT code, 2 runs (28 to 36 atoms): 10 to 15 s each on 16 vCPUs (AMD EPYC).", "HSE06 band edges of a bulk crystal in our DFT code, 2 runs (28 to 36 atoms): 8 to 21 s each on 60 vCPUs (AMD EPYC).", "r²SCAN+rVV10 relaxation of a slab in our DFT code, 5 runs (144 to 312 atoms): 132 to 2,091 s each on 16 vCPUs (AMD EPYC, Intel Xeon).", "r²SCAN+rVV10 single point of a slab in our DFT code, 5 runs (144 to 312 atoms): 94 to 433 s each on 16 vCPUs (AMD EPYC, Intel Xeon)."]}